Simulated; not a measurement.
{"film": "amorphous Ga–Zn oxide (Ga:Zn = 5:1)", "defect": "an oxygen vacancy", "series": "Oxygen vacancies in amorphous Ga–Zn oxide (Ga:Zn = 5:1), from site to site", "method": "Plane-wave PAW DFT in our DFT code, at the one k-point (¼, ¼, ¼) and at the film's own fixed lattice. r²SCAN found the structures, with the middle of a smooth cutoff at 330 eV in the searches and then at 540 eV. HSE06, DD-PBE0 and HISS are single points at those structures, at 510 eV. DD-PBE0 has 1/ε∞ = 0.309 of exact exchange, by the film's calculated ε∞, and HISS is a double range-separated hybrid. An even number of electrons was relaxed without spin, and then tested for a lower magnetic state in r²SCAN, but in the hybrids only at saddles with a narrow gap. \"HSE06, relaxed\" is no single point, but has each structure converged again in HSE06. At each charge DFT relaxed starting structures about the site, and for a full shell that stayed there a learned potential proposed more. The lowest form at the site was taken, which needn't be the lowest in the cell. Where hops were searched, it then settled, step by step, into any lower minimum that it reaches with its electrons kept, either over less than 0.2 eV or, if that minimum is no hop away, by a way no higher than its lowest hop. Values are for the settled form unless they say otherwise. A vacancy lies at that O site of the perfect film which is left over when all O are matched to those by the least movement, so it can move while trapped electrons stay on some of the same metals. An ionised one often settles at another site, and its main level then includes that move. Annealing, which wasn't done, would let an ionised one find lower sites and the glass close up further about it, and so raise its levels. A hop moves an O or H by over 1.5 Å to another site, or changes what an H is bonded to. It keeps any trapped electrons at every minimum and saddle on its way, and in r²SCAN has a barrier back of at least 0.15 eV. Its barrier is r²SCAN's highest saddle over the start, with no zero-point energy or correction for images. Where it has several, those within 0.1 eV of that one were tested too, and some lower ones, as where its prefactor is large. Its rate adds the waiting time over any of them that lengthens the wait by a quarter or more in some method. An untested one may still be the slowest. A rate is along that one way, and counts no time in any minimum but the start. A hop's end may fall further. A single hop may be undone, so these aren't the activation energies of diffusion. Climbing-image nudged elastic bands (NEBs) ran towards the likeliest neighbouring minima. A saddle was sought at each hump, and any that converged was relaxed down both sides, until saddles, or NEBs with no hump, joined the two ends, or a few rounds had run. The lowest hops found are given, with each sort of end in turn. Rates are from harmonic transition-state theory with quantum modes and no thermal expansion, times Skodje and Truhlar's tunnelling factor for a parabolic barrier. A prefactor is one saddle's rate divided by exp(−barrier/kT), so it includes the zero-point energy, which the barrier leaves out. Every method's rate has r²SCAN's prefactor, in which any other mode within 15 cm⁻¹ of zero counts as 15. The modes are the whole cell's, at the lower cutoff. Structures and charges are r²SCAN's. In, Ga and Zn count as bonded to O within 2.65, 2.35 and 2.5 Å, and to H within 2.45, 2.2 and 2.25. A bond to O is broken or made if it passes that by 0.15 Å on both sides. Coordinates are in Å from the O, the vacant site, the H or the middle of two H.", "film's_making": "The film is modelled by 8 cubic, periodic and stoichiometric cells of 174 atoms, with no surface and no hydrogen of their own. A learned potential cooled each from a melt, at 10 K/ps from 1,900 to 700 K, at no pressure. r²SCAN relaxed the cells to zero pressure, though a cube keeps a shear stress of about 1 GPa, and aged them: it put a vacancy (neutral, and +2) or a proton at each O, or a hydride beside each metal atom, relaxed, undid that and relaxed again, and kept any form that was over 0.04 eV lower with no O–O or metal–metal bond. A wider search can still find lower ones. A sputtered or ALD film isn't made so, and its structure may differ.", "known_errors": "At 34 sites r²SCAN's search was repeated with twice the effort and another seed. Of their 50 lowest barriers, 37 stayed within 0.05 eV. The rest moved by a median of 24%, and three several-fold, mostly as the defect began in another form. At the full cutoff and with opposite finite differences, 12 hops' r²SCAN prefactors moved by 0.08 of a decade (root mean square; 20%), but the harmonic approximation itself wasn't tested. Converged again in cells eight times as large, in r²SCAN at the lower cutoff, 61 barriers moved by 0.10 eV (root mean square; 12% of their mean), and most where the defect rearranges the film widely. Nine more had saddles whose filled level lay over r²SCAN's conduction edge or within 0.3 eV of it, and at least four of those ionised. Even with their electrons kept at the defect, the nine fell by 25% on average (17% in HSE06 at those structures), and two by over 75%. At the same structures, 31 r²SCAN barriers differed in VASP by 0.05 eV (root mean square; 6%). Against the RPA at the same structures, 36 barriers of defects with H were on average 12% lower in r²SCAN, and 7 to 8% in HSE06 and DD-PBE0, while HISS's scattered by 12%. For 24 of bare vacancies, the root mean square difference was 5% in HSE06 and DD-PBE0, 10% in r²SCAN and 14% in HISS. ", "lab_check": "We found no measured barrier or rate that is known to be this defect's, so these values are unchecked. Models of films' anneals and transistors' drift that were built on like calculations have missed their tests against measurements.", "cell": {"atoms": "Ga60 Zn12 O102", "side_Å": 12.86, "film's_density_g/cm³": 5.2}, "site": "cell 7, site 93 (Ga3), an O that was chosen at random, apart from its cell's others", "charges": [{"charge": "+2", "start": {"vacant_O_site_in_the_perfect_film,_which_isn't_the_chosen_one": {"its_metals_(and_how_many_O_each_has)": "Ga at 1.79 Å (4 O), Ga at 1.99 Å (5 O), Ga at 1.99 Å (6 O)", "Bader_charge_e": -1.34, "electron's_potential_energy_over_the_mean_at_O_eV": 0.43}}, "search": "19 relaxations at neighbouring places, 39 NEBs and 40 saddles, after pooling with another search in this cell", "hops": [{"hop": "the vacancy moves", "saddles_on_the_way": 1, "film's_change": {"furthest_move": "O by 2.03 Å", "move_over_0.5_Å": "2 O, 2 Ga and 1 Zn", "bonds_broken": "4 Ga–O and 1 Zn–O", "bonds_made": "3 Ga–O and 1 Zn–O"}, "saddle": {"its_unstable_mode_moves_most": "O", "moving_O's_metals": "Ga at 1.83 Å (5 O), Ga at 1.83 Å (4 O), Ga at 2.11 Å (5 O)", "atoms_within_3.5_Å_of_the_moving_O_xyz": "O 0.00 0.00 0.00; Ga -0.19 1.72 -0.58; Ga 0.27 -1.78 -0.35; Ga -1.62 -0.25 1.32; O -1.14 -1.99 0.80; O -1.72 1.53 0.90; O 2.10 -1.63 -0.56; O 1.30 1.77 -1.95; Ga 2.96 -0.25 0.33; O 0.95 2.81 0.36; O -0.52 -2.89 -1.69; O -1.26 2.82 -1.61", "imaginary_wavenumber_cm⁻¹": 53}, "end": {"metals_about_the_emptied_site": "Ga3"}, "end_over_the_start_eV": {"r²SCAN": 0.28, "HSE06": 0.26, "DD-PBE0": 0.24, "HISS": 0.18, "HSE06, relaxed": 0.25}, "barrier_eV": {"r²SCAN": 0.65, "HSE06": 0.63, "DD-PBE0": 0.62, "HISS": 0.57, "HSE06, relaxed": 0.62}, "barrier's_range_across_methods": {"eV": 0.08, "percent_of_their_mean": 13}, "repeats": [{"method": "Exact exchange with RPA correlation in our DFT code, on r²SCAN's orbitals, with a screening cutoff of 200 eV and at the same k-point and structures. The program warns of so coarse a mesh, but in one InGaZnO₄ cell a 2×2×2 one moved a level and two barriers by under 0.01 eV (about 1% of a barrier).", "barrier_eV": 0.69}], "zero-point_change_eV": 0.0, "rates": {"100 °C": {"prefactor_THz": 83.0, "log10_of_the_rate_per_second": {"r²SCAN": 5.1, "HSE06": 5.5, "DD-PBE0": 5.6, "HISS": 6.2, "HSE06, relaxed": 5.5}, "range_in_decades": 1.1}, "250 °C": {"prefactor_THz": 94.0, "log10_of_the_rate_per_second": {"r²SCAN": 7.7, "HSE06": 7.9, "DD-PBE0": 8.0, "HISS": 8.4, "HSE06, relaxed": 8.0}, "range_in_decades": 0.8}, "400 °C": {"prefactor_THz": 100.0, "log10_of_the_rate_per_second": {"r²SCAN": 9.1, "HSE06": 9.3, "DD-PBE0": 9.4, "HISS": 9.7, "HSE06, relaxed": 9.3}, "range_in_decades": 0.6}}}, {"hop": "the vacancy moves", "saddles_on_the_way": 5, "at_the_highest": "a rearrangement on the way", "film's_change": {"furthest_move": "O by 2.04 Å", "move_over_0.5_Å": "11 O, 3 Ga and 2 Zn", "bonds_broken": "9 Ga–O and 3 Zn–O", "bonds_made": "10 Ga–O and 2 Zn–O"}, "saddle": {"its_unstable_mode_moves_most": "Ga", "moving_O's_metals": "Ga at 1.80 Å (4 O), Ga at 1.85 Å (4 O), Ga at 2.06 Å (5 O)", "atoms_within_3.5_Å_of_the_moving_O_xyz": "O 0.00 0.00 0.00; Ga 0.82 -1.59 0.11; Ga -1.63 0.61 0.65; Ga 0.78 1.91 -0.13; O -1.07 2.29 0.21; Ga -1.60 -1.44 -1.62; O 1.10 1.55 -1.95; O -2.66 -0.49 -0.32; O 2.31 1.37 0.82; O 2.53 -1.27 -0.46; O -0.28 -2.66 -1.07; O -1.52 0.38 2.48; Ga 0.53 0.22 -3.05; O 0.59 -2.63 1.58; O -1.23 -0.34 -3.05; Ga 3.46 0.30 -0.08", "imaginary_wavenumber_cm⁻¹": 72}, "end": {"metals_about_the_emptied_site": "Ga3"}, "end_over_the_start_eV": {"r²SCAN": 0.52, "HSE06": 0.56, "DD-PBE0": 0.63, "HISS": 0.72, "HSE06, relaxed": 0.56}, "barrier_eV": {"r²SCAN": 0.96, "HSE06": 0.95, "DD-PBE0": 0.95, "HISS": 0.93, "HSE06, relaxed": 0.96}, "barrier's_range_across_methods": {"eV": 0.03, "percent_of_their_mean": 3}, "zero-point_change_eV": 0.0, "rates": {"100 °C": {"prefactor_THz": 32.0, "log10_of_the_rate_per_second": {"r²SCAN": 0.5, "HSE06": 0.6, "DD-PBE0": 0.6, "HISS": 1.0, "HSE06, relaxed": 0.6}, "range_in_decades": 0.4}, "250 °C": {"prefactor_THz": 37.0, "log10_of_the_rate_per_second": {"r²SCAN": 4.3, "HSE06": 4.4, "DD-PBE0": 4.4, "HISS": 4.6, "HSE06, relaxed": 4.4}, "range_in_decades": 0.3}, "400 °C": {"prefactor_THz": 40.0, "log10_of_the_rate_per_second": {"r²SCAN": 6.4, "HSE06": 6.5, "DD-PBE0": 6.5, "HISS": 6.7, "HSE06, relaxed": 6.4}, "range_in_decades": 0.2}}}, {"hop": "the vacancy moves", "saddles_on_the_way": 4, "film's_change": {"furthest_move": "O by 1.82 Å", "move_over_0.5_Å": "12 O, 2 Ga and 3 Zn", "bonds_broken": "3 Ga–O and 4 Zn–O", "bonds_made": "6 Ga–O and 2 Zn–O"}, "saddle": {"its_unstable_mode_moves_most": "O", "moving_O's_metals": "Ga at 1.77 Å (4 O), Ga at 1.81 Å (4 O)", "atoms_within_3.5_Å_of_the_moving_O_xyz": "O 0.00 0.00 0.00; Ga -1.03 -1.44 0.01; Ga 1.47 0.45 -0.96; Ga -0.92 0.56 2.20; Ga 1.45 -1.29 1.71; O -2.09 -0.70 1.44; O 0.89 0.27 2.48; O 0.31 -2.71 0.51; O 2.24 1.66 0.20; O 2.21 -1.20 -1.42; O -0.58 2.32 1.84; O -2.58 0.55 -1.63; O 1.14 1.49 -2.54; O -2.14 -2.07 -1.25; Ga 1.31 2.27 2.19; O 3.12 -0.92 1.08", "imaginary_wavenumber_cm⁻¹": 98}, "end": {"metals_about_the_emptied_site": "Ga3"}, "end_over_the_start_eV": {"r²SCAN": 1.04, "HSE06": 1.08, "DD-PBE0": 1.13, "HISS": 1.23, "HSE06, relaxed": 1.08}, "barrier_eV": {"r²SCAN": 1.38, "HSE06": 1.46, "DD-PBE0": 1.52, "HISS": 1.6, "HSE06, relaxed": 1.46}, "barrier's_range_across_methods": {"eV": 0.22, "percent_of_their_mean": 15}, "zero-point_change_eV": -0.03, "rates": {"100 °C": {"prefactor_THz": 27.0, "log10_of_the_rate_per_second": {"r²SCAN": -5.3, "HSE06": -6.3, "DD-PBE0": -7.0, "HISS": -8.2, "HSE06, relaxed": -6.3}, "range_in_decades": 3.0}, "250 °C": {"prefactor_THz": 24.0, "log10_of_the_rate_per_second": {"r²SCAN": 0.1, "HSE06": -0.7, "DD-PBE0": -1.2, "HISS": -2.1, "HSE06, relaxed": -0.7}, "range_in_decades": 2.1}, "400 °C": {"prefactor_THz": 23.0, "log10_of_the_rate_per_second": {"r²SCAN": 3.0, "HSE06": 2.4, "DD-PBE0": 2.0, "HISS": 1.4, "HSE06, relaxed": 2.4}, "range_in_decades": 1.6}}}, {"hop": "the vacancy moves", "saddles_on_the_way": 6, "at_the_highest": "a rearrangement on the way", "film's_change": {"furthest_move": "O by 1.61 Å", "move_over_0.5_Å": "12 O, 5 Ga and 2 Zn", "bonds_broken": "7 Ga–O and 3 Zn–O", "bonds_made": "8 Ga–O and 1 Zn–O"}, "saddle": {"its_unstable_mode_moves_most": "O", "moving_O's_metals": "Ga at 1.86 Å (4 O), Ga at 1.86 Å (4 O), Ga at 2.28 Å (5 O), Ga at 2.28 Å (5 O)", "atoms_within_3.5_Å_of_the_moving_O_xyz": "O 0.00 0.00 0.00; Ga -1.21 1.06 -0.93; Ga 1.38 -0.71 -1.03; Ga 0.58 1.32 1.77; Ga -1.21 -1.93 -0.16; O -1.21 1.70 1.50; O 0.34 -2.23 -1.24; O -2.49 -0.94 1.04; O 2.68 -1.12 0.21; O -0.99 0.38 -2.73; O 1.16 -0.09 2.75; O -0.69 2.72 -1.35; Ga -2.25 0.42 2.28; O 2.11 2.23 1.31; O 2.41 0.13 -2.31; O -3.07 1.11 -0.81; O -2.57 -1.70 -1.46", "imaginary_wavenumber_cm⁻¹": 122}, "end": {"metals_about_the_emptied_site": "Ga3"}, "end_over_the_start_eV": {"r²SCAN": 1.22, "HSE06": 1.25, "DD-PBE0": 1.33, "HISS": 1.42, "HSE06, relaxed": 1.23}, "barrier_eV": {"r²SCAN": 1.39, "HSE06": 1.44, "DD-PBE0": 1.55, "HISS": 1.7, "HSE06, relaxed": 1.44}, "barrier's_range_across_methods": {"eV": 0.31, "percent_of_their_mean": 21}, "zero-point_change_eV": -0.08, "rates": {"100 °C": {"prefactor_THz": 150.0, "log10_of_the_rate_per_second": {"r²SCAN": -4.5, "HSE06": -5.3, "DD-PBE0": -6.8, "HISS": -8.8, "HSE06, relaxed": -5.3}, "range_in_decades": 4.2}, "250 °C": {"prefactor_THz": 110.0, "log10_of_the_rate_per_second": {"r²SCAN": 0.7, "HSE06": 0.2, "DD-PBE0": -0.9, "HISS": -2.3, "HSE06, relaxed": 0.2}, "range_in_decades": 3.0}, "400 °C": {"prefactor_THz": 96.0, "log10_of_the_rate_per_second": {"r²SCAN": 3.6, "HSE06": 3.2, "DD-PBE0": 2.4, "HISS": 1.2, "HSE06, relaxed": 3.2}, "range_in_decades": 2.3}}}]}, {"charge": "0", "start": {"vacant_O_site_in_the_perfect_film": {"its_metals_(and_how_many_O_each_has)": "Ga at 1.85 Å (4 O), Ga at 1.85 Å (4 O), Ga at 1.89 Å (4 O)", "Bader_charge_e": -1.34, "electron's_potential_energy_over_the_mean_at_O_eV": -0.56}, "trapped_electrons": {"of_the_highest_filled_level": "Ga with 3 O has 21% (and gains 0.66 e), Ga with 4 O has 17% (and gains 0.49 e)", "closest_of_those_metals": "Ga–Ga at 2.49 Å, against 3.30 in the perfect film"}}, "search": "12 relaxations at neighbouring places, 15 NEBs and 17 saddles", "ionising": "It can give electrons to the conduction band. In r²SCAN the lowest such way found has its top 0.96 eV over the start. That is only an upper bound, and has no rate, since the band lies well over its true edge at this k-point. That way is lower than any hop that was found at this charge, so in r²SCAN it would probably ionise first.", "hops": [{"hop": "the vacancy moves", "saddles_on_the_way": 1, "film's_change": {"furthest_move": "O by 1.91 Å", "move_over_0.5_Å": "2 O and 2 Ga", "bonds_broken": "3 Ga–O", "bonds_made": "2 Ga–O and 1 Zn–O"}, "saddle": {"its_unstable_mode_moves_most": "O", "moving_O's_metals": "Ga at 1.79 Å (4 O), Ga at 1.86 Å (4 O)", "atoms_within_3.5_Å_of_the_moving_O_xyz": "O 0.00 0.00 0.00; Ga 0.20 1.60 0.78; Ga 0.24 -0.73 -1.69; Ga 2.32 -0.21 0.37; O -1.53 -1.17 -1.87; O 2.07 1.41 1.20; Ga -2.79 -0.11 -0.99; O 1.33 -2.23 -1.46; O -0.13 1.51 2.60; O 0.46 0.52 -3.05; O 2.28 -1.63 1.56; Zn 1.23 -2.97 0.41; O 0.60 3.26 0.20; O -1.94 -1.17 2.50; Ga -0.87 -0.03 3.31", "imaginary_wavenumber_cm⁻¹": 264}, "end": {"trapped_electrons": {"of_the_highest_filled_level": "Ga with 3 O has 29% (and gains 0.80 e), Ga with 4 O has 16% (and gains 0.44 e)", "closest_of_those_metals": "Ga–Ga at 2.59 Å, against 3.37 in the perfect film"}, "metals_about_the_emptied_site": "Ga3"}, "end_over_the_start_eV": {"r²SCAN": -0.68, "HSE06": -0.61, "DD-PBE0": -0.58, "HISS": -0.58, "HSE06, relaxed": -0.61}, "barrier_eV": {"r²SCAN": 1.67, "HSE06": 1.99, "DD-PBE0": 2.26, "HSE06, relaxed": 1.97}, "barrier's_range_across_methods": {"eV": 0.59, "percent_of_their_mean": 30}, "zero-point_change_eV": -0.08, "rates": {"100 °C": {"prefactor_THz": 800.0, "log10_of_the_rate_per_second": {"DD-PBE0": -15.6}}, "250 °C": {"prefactor_THz": 580.0, "log10_of_the_rate_per_second": {"DD-PBE0": -7.0}}, "400 °C": {"prefactor_THz": 510.0, "log10_of_the_rate_per_second": {"DD-PBE0": -2.2}}}, "notes": ["At the saddle, in HISS, the electrons lie in the conduction band, so there is no value.", "At the saddle, in r²SCAN, HSE06 and relaxed HSE06, the highest filled level lies over the conduction edge or within 0.3 eV of it, so in a larger cell the band may take its electrons.", "At the saddle, in HISS, two electrons are unpaired, though the structure was found without spin.", "At the saddle, the program warns of gap_may_close in HISS."]}]}], "note_on_the_runs": "A run of rough relaxations has up to four, with the time of all and the steps of the longest.", "run_times": ["rough r²SCAN relaxations of a search, in our DFT code, 10 runs (173 atoms): 255 to 1,498 s each on 4 vCPUs (AMD EPYC, Intel Xeon).", "rough r²SCAN bands, with their saddles and descents, in our DFT code, 32 runs (173 atoms): 193 to 3,664 s each on 4 vCPUs (AMD EPYC, Intel Xeon).", "rough r²SCAN bands, with their saddles and descents, in our DFT code, 22 runs (173 atoms): 124 to 1,991 s each on 8 vCPUs (AMD EPYC, Intel Xeon).", "a rough r²SCAN saddle and its descents, in our DFT code (173 atoms): 316 s on 4 vCPUs (AMD EPYC).", "r²SCAN saddle search and single point, in our DFT code, 6 runs (173 atoms): 282 to 555 s each on 8 vCPUs (AMD EPYC 9755, Intel Xeon).", "single points in HSE06, DD-PBE0, HISS, with the search for lower states, in our DFT code, 10 runs (173 atoms): 37 to 309 s each on one H100.", "HSE06 saddle search and single point, in our DFT code, 5 runs (173 atoms): 27 to 31 s each on one H100.", "r²SCAN relaxation and single point, in our DFT code, 5 runs (173 atoms): 172 to 297 s each on 8 vCPUs (AMD EPYC, AMD EPYC 9755, Intel Xeon).", "HSE06 relaxation and single point, in our DFT code, 5 runs (173 atoms): 21 to 23 s each on one H100.", "the whole cell's rough r²SCAN force constants, by finite differences, in our DFT code, 8 runs (173 atoms): 166 to 225 s each on one H100.", "single point with r²SCAN, then the RPA, in our DFT code, 3 runs (173 atoms): 88 to 94 s each on one H100.", "single points in r²SCAN, HSE06, DD-PBE0, HISS, with the search for lower states, in our DFT code, 2 runs (173 atoms): 41 to 60 s each on one H100."]}